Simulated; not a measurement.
{"formula": "BaLa5Ag6", "space_group": "Cmmm", "property": "Bader charges", "method": {"name": "r²SCAN, with Bader's analysis of the density", "program": "our DFT code", "known_error": "In our tests on over 100 crystals, our DFT code's and VASP's mean charges of an element differed by 0.01 e in the median, and by about 0.3 e at most, in perchlorates, where our DFT code's match a calculation with all the electrons."}, "notes": ["A Bader charge is not an oxidation state: in a salt it's usually smaller, and in an alloy it also counts how the atoms share the space.", "Our own script averages the atoms' charges, and gives any maximum of the density on a bond between two like atoms of a non-metal or metalloid to those atoms.", "Electrons between the atoms, as in an electride, count as an atom's unless the density has a maximum there."], "structure": {"cell": {"a": 5.429, "b": 16.407, "c": 7.714}, "sites": [["Ba", "2a", 0, 0, 0], ["La", "2d", 0, 0, 0.5], ["La", "4i", 0, 0.3353, 0], ["La", "4j", 0, 0.3344, 0.5], ["Ag", "4l", 0, 0.5, 0.2734], ["Ag", "8n", 0, 0.1752, 0.2559]], "relaxed_in": "r²SCAN", "starting_structure": "a guess, made by putting other elements into a known structure and scaling its cell"}, "values": {"mean_charges_e": {"Ba": 1.08, "La": 1.33, "Ag": -1.29}, "mean_basin_volumes_Å3": {"Ba": 27.6, "La": 25.4, "Ag": 31.5}}, "ground_state": {"method": "r²SCAN", "program": "our DFT code", "energy_above_hull_meV_per_atom": 30, "magnetic_order": "none"}, "run_times": {"this_property": ["Our DFT code, r²SCAN single point with Bader charges (12 atoms, 270 k-points): 43 s on 16 vCPUs (Intel Xeon)."]}}